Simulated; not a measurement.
{"material": "P-3m1 Ge₂Sb₂Te₅(0001) on R-3 MgPSe₃(0001)", "family": "junctions of semiconductors and insulators", "design": {"substrate": "MgPSe3", "film": "Ge2Sb2Te5", "fit": 1}, "method": "One abrupt interface between two stoichiometric slabs in vacuum, at 0 K, with the film strained to the substrate. Indices are on the axes of each space group's standard setting. Each crystal was relaxed beforehand in r²SCAN+rVV10 in VASP. The learned potential PET-MAD ranked its faces and endings, and with D3 chose the arrangement, and but for magnetic metals and some other magnets set the film's thinning and inner displacements and each slab's far face, which DFT holds as they are. r²SCAN+rVV10 in our DFT code (PAW, 480 eV, dipole correction) relaxed up to 6 Å on each side of the interface, and the same atoms of each slab alone, for up to three pairs of endings. The values are those of the pair with the highest work of separation less the cost of its two cuts, which is the potential's less what the bare slabs gain in DFT. Band edges are those of the unstrained bulk crystals in HSE06, plus any spin–orbit shift from r²SCAN in VASP, lined up by the atoms' potentials in each slab's middle, and followed to the interface along any field there.", "check_against_measurements": {"summary": "The valence offsets were compared with published measurements on 103 pairs, whatever face was measured, and the conduction offsets on 40, many of them derived from measured gaps. They were 0.91 and 0.93 eV off (root mean square). Half of the valence offsets were within 0.38 eV, but 19 missed by over 1 eV, and the worst by 3.9 eV. Sorted afterwards, those with a face that is said to be made neutral by a partly filled plane, or with a warning of a field, did no better than predicting no change, and those with a gap of over 6 eV were about 1.2 eV off. The work and the dipole are unchecked. About a fifth of the library was added after this comparison: most of its magnets, ordered alloys and semimetals, every crystal of over 24 atoms, and those with Pr, Nd or a noble gas.", "properties": {"valence offset": {"bar": "missed, with a mean error in a change of 0.92 eV, against a bar of 0.35 and 1.76 for predicting no change", "least_change_taken_as_resolved": "0.95 eV"}, "conduction offset": {"bar": "missed, with a mean error in a change of 0.70 eV, against a bar of 0.35 and 1.42 for predicting no change", "least_change_taken_as_resolved": "0.95 eV"}}}, "known_limit": "Our DFT code often warns that a k-mesh, which is shifted off Γ, lacks the crystal's symmetry. For 107 bulk crystals with that warning, the HSE06 gaps were within 0.1 eV of VASP's. Its effect on the slabs is untested.", "warnings": ["Spin–orbit coupling may close or invert Ge₂Sb₂Te₅'s gap, which these edges don't allow for, so they may be out by a few tenths of an eV.", "Ge₂Sb₂Te₅ is a small ordered cell, which stands for a crystal whose mixed atoms are usually disordered. Its gap and band edges may differ from a random one's by a few tenths of an eV.", "Nothing tests how far the two crystals would react in time, or whether this interface could be grown. Other faces, endings or oxygen contents can give very different values."], "substrate": {"formula": "MgPSe3", "space_group": "R-3", "lattice_lengths_A": [6.392, 6.392, 20.19], "face": "(0001)", "cells_in_the_ending": 1, "outer_planes_before_relaxing": "Se₃, P at 0.6 Å, Mg₂ at 1.7 Å, P at 2.8 Å", "on_the_relaxed_bare_face": "each element's outermost atom lies at a depth of 0.0 Å for Se, 0.6 Å for P and 1.7 Å for Mg", "hse06_gap_eV": 3.0, "r2scan_rvv10_gap_without_spin_orbit_coupling_eV": 2.45, "spin_orbit_coupling_included": true, "bare_ionisation_energy_eV": 6.61, "bare_electron_affinity_eV": 3.61}, "film": {"formula": "Ge2Sb2Te5", "space_group": "P-3m1", "lattice_lengths_A": [4.243, 4.243, 17.33], "face": "(0001)", "cells_in_the_ending": 1, "outer_planes_before_relaxing": "Te, Sb at 1.7 Å", "on_the_relaxed_bare_face": "each element's outermost atom lies at a depth of 0.0 Å for Te, 1.7 Å for Sb and 5.5 Å for Ge", "note": "The lattice lengths are the unstrained crystal's, and the bare levels the strained film's.", "hse06_gap_eV": 0.33, "r2scan_rvv10_gap_without_spin_orbit_coupling_eV": 0.37, "spin_orbit_coupling_included": true, "bare_ionisation_energy_eV": 4.59, "bare_electron_affinity_eV": 4.26}, "fit": "7 cells of Ge₂Sb₂Te₅(0001) on 3 of MgPSe₃(0001), with [1-540] along [10-10], in 106.1 Å² and 216 atoms; the film is strained by −1.4% and −1.4% in the plane and +1.5% along its normal", "values": {"valence_offset_eV": 2.04, "conduction_offset_eV": -0.63, "work_of_separation_J_per_m2": 0.23, "shortest_distance_across_A": 3.7, "interface_dipole_eV": 0.02, "alignment": "straddling (type I), with the lower conduction edge in Ge₂Sb₂Te₅ and the higher valence edge in Ge₂Sb₂Te₅"}, "standard_errors": {}, "definitions": {"valence_offset_eV": "The film's valence edge less the substrate's.", "conduction_offset_eV": "The film's conduction edge less the substrate's.", "work_of_separation_J_per_m2": "The energy to part the interface into two relaxed slabs, with the film still strained.", "shortest_distance_across_A": "The shortest distance between an atom of the substrate and one of the film.", "interface_dipole_eV": "How far joining raises the film's levels against the substrate's, from where a common vacuum level puts them."}, "search": ["the learned potential PET-MAD, with D3's dispersion, relaxed 32 placings, and has a work of separation of 0.26 J/m² for this one", "MgPSe₃ ends, before relaxing and in one cell of its face, in Se₃, P at 0.6 Å, Mg₂ at 1.7 Å, P at 2.8 Å", "Ge₂Sb₂Te₅ ends, before relaxing and in one cell of its face, in Te, Sb at 1.7 Å"], "other_endings": [], "bonding": "shortest distance across 3.70 Å (Te–Se, the film's atom first); contacts within 1.17 times their covalent radii and 0.7 Å of both atoms' shortest: none", "structure": {"cell_A": [[0.0, 11.071, 0.0], [-9.588, -5.535, 0.0], [0.0, 0.0, 67.2]], "symbols": "Se Se Se P Mg Mg P Se Se Se Se Se Se P Mg Mg P Se Se Se Se Se Se P Mg Mg P Se Se Se Se Se Se P Mg Mg P Se Se Se Se Se Se P Mg Mg P Se Se Se Se Se Se P Mg Mg P Se Se Se Se Se Se P Mg Mg P Se Se Se Se Se Se P Mg Mg P Se Se Se Se Se Se P Mg Mg P Se Se Se Te Sb Te Ge Te Ge Te Sb Te Te Sb Te Ge Te Ge Te Sb Te Te Sb Te Ge Te Ge Te Sb Te Te Sb Te Ge Te Ge Te Sb Te Te Sb Te Ge Te Ge Te Sb Te Te Sb Te Ge Te Ge Te Sb Te Te Sb Te Ge Te Ge Te Sb Te Te Sb Te Ge Te Ge Te Sb Te Te Sb Te Ge Te Ge Te Sb Te Te Sb Te Ge Te Ge Te Sb Te Te Sb Te Ge Te Ge Te Sb Te Te Sb Te Ge Te Ge Te Sb Te Te Sb Te Ge Te Ge Te Sb Te Te Sb Te Ge Te Ge Te Sb Te", "substrate_atoms": 90, "positions_from_the_learned_potential_A": [[-2.15, 3.67, 7.42], [-2.14, 0.02, 7.42], [-5.31, 1.84, 7.42], [-3.2, 1.84, 8.02], [-6.4, 3.69, 9.12], [-6.4, 0.0, 9.14], [-3.2, 1.85, 10.23], [-4.24, 0.02, 10.84], [-4.26, 3.67, 10.84], [-1.09, 1.86, 10.84], [-5.36, 1.84, 14.12], [-8.51, 3.72, 14.12], [-5.3, 5.51, 14.12], [-6.39, 0.0, 14.73], [-3.2, 1.85, 15.81], [-6.39, 3.69, 15.86], [-3.2, 5.54, 16.94], [-4.23, 3.7, 17.55], [-1.07, 1.82, 17.55], [-4.28, 0.02, 17.55], [-5.35, 5.53, 20.84], [-5.34, 1.87, 20.86], [-8.51, 3.68, 20.83], [-6.4, 3.7, 21.44], [-3.21, 5.56, 22.54], [-3.22, 1.87, 22.55], [-6.4, 3.72, 23.66], [-7.45, 1.9, 24.29], [-7.47, 5.56, 24.21], [-4.3, 3.74, 24.27], [-5.34, -1.86, 7.42], [-5.34, 5.55, 7.42], [-8.5, -3.7, 7.42], [-6.39, 7.38, 8.02], [-0.0, 3.69, 9.12], [-0.0, 0.0, 9.14], [-6.39, -3.69, 10.23], [-7.44, 5.55, 10.84], [-7.46, -1.87, 10.84], [-4.28, 7.39, 10.84], [-8.55, -3.7, 14.12], [-2.12, 3.72, 14.12], [-8.5, -0.02, 14.12], [-9.59, -5.54, 14.73], [-6.39, 7.38, 15.81], [-9.59, -1.85, 15.86], [-6.39, -0.0, 16.94], [-7.43, -1.84, 17.55], [-4.27, 7.35, 17.55], [-7.48, 5.56, 17.55], [-8.54, 0.0, 20.86], [-8.54, -3.64, 20.83], [-2.13, 3.7, 20.85], [-0.02, 3.71, 21.44], [-6.4, 0.02, 22.57], [-6.4, -3.66, 22.53], [-0.03, 3.7, 23.66], [-1.08, 1.85, 24.23], [-1.08, 5.52, 24.28], [-7.51, -1.83, 24.28], [-8.54, 3.67, 7.42], [-8.53, 0.02, 7.42], [-2.11, 7.37, 7.42], [-0.0, 7.38, 8.02], [-3.2, -1.84, 9.12], [-3.2, 5.54, 9.14], [-0.0, 7.38, 10.23], [-1.05, 5.55, 10.84], [-1.06, 9.2, 10.84], [-7.48, 1.86, 10.84], [-2.16, 7.37, 14.12], [-5.32, -1.82, 14.12], [-2.11, -0.02, 14.12], [-3.2, 5.54, 14.73], [-0.0, 7.38, 15.81], [-3.2, -1.85, 15.86], [-0.0, 11.07, 16.94], [-1.04, 9.23, 17.55], [-7.47, 1.82, 17.55], [-1.09, 5.56, 17.55], [-2.17, 0.0, 20.84], [-2.15, 7.42, 20.85], [-5.32, -1.83, 20.86], [-3.21, -1.83, 21.45], [-0.01, 0.01, 22.48], [-0.01, 7.38, 22.55], [-3.2, -1.83, 23.67], [-4.25, 7.42, 24.27], [-4.25, -0.0, 24.29], [-1.07, 9.24, 24.23], [-2.42, 1.04, 59.78], [-2.88, 3.41, 58.05], [-4.7, 1.83, 56.01], [-2.42, 1.04, 54.33], [-2.87, 3.41, 52.59], [-4.7, 1.83, 50.84], [-2.42, 1.04, 49.16], [-2.87, 3.41, 47.1], [-4.7, 1.83, 45.38], [-2.42, 1.04, 42.21], [-2.87, 3.41, 40.48], [-4.7, 1.83, 38.43], [-2.42, 1.04, 36.74], [-2.87, 3.41, 35.0], [-4.7, 1.83, 33.26], [-2.41, 1.04, 31.6], [-2.87, 3.41, 29.53], [-4.7, 1.82, 27.8], [-9.27, 3.41, 59.78], [-0.14, 0.25, 58.05], [-1.96, 9.74, 56.01], [-9.26, 3.41, 54.33], [-0.13, 0.25, 52.59], [-1.96, 9.74, 50.84], [-9.26, 3.41, 49.16], [-0.13, 0.25, 47.1], [-1.96, 9.74, 45.38], [-9.26, 3.41, 42.21], [-0.13, 0.25, 40.48], [-1.96, 9.74, 38.43], [-9.26, 3.41, 36.74], [-0.13, 0.25, 35.0], [-1.96, 9.74, 33.26], [-9.27, 3.41, 31.59], [-0.13, 0.25, 29.55], [-1.98, 9.76, 27.82], [-3.79, 8.16, 59.78], [-4.25, -0.54, 58.05], [-6.07, -2.12, 56.01], [-3.79, 8.15, 54.33], [-4.24, -0.54, 52.59], [-6.07, -2.13, 50.84], [-3.79, 8.16, 49.16], [-4.24, -0.54, 47.1], [-6.07, -2.12, 45.38], [-3.78, 8.15, 42.21], [-4.24, -0.55, 40.48], [-6.07, -2.13, 38.43], [-3.79, 8.15, 36.74], [-4.24, -0.54, 35.0], [-6.07, -2.13, 33.26], [-3.79, 8.15, 31.59], [-4.24, -0.54, 29.54], [-6.05, -2.12, 27.81], [-6.53, 0.25, 59.78], [-6.99, 2.62, 58.05], [-8.81, 1.04, 56.01], [-6.52, 0.24, 54.33], [-6.98, 2.62, 52.59], [-8.81, 1.04, 50.84], [-6.53, 0.25, 49.16], [-6.98, 2.62, 47.1], [-8.81, 1.04, 45.38], [-6.52, 0.25, 42.21], [-6.98, 2.62, 40.48], [-8.81, 1.04, 38.43], [-6.52, 0.24, 36.74], [-6.98, 2.62, 35.0], [-8.81, 1.04, 33.26], [-6.52, 0.25, 31.61], [-6.98, 2.61, 29.54], [-8.81, 1.04, 27.8], [-1.05, 4.99, 59.78], [-1.51, 7.37, 58.05], [-3.33, 5.78, 56.01], [-1.05, 4.99, 54.33], [-1.5, 7.36, 52.59], [-3.33, 5.78, 50.84], [-1.05, 4.99, 49.16], [-1.5, 7.37, 47.1], [-3.33, 5.78, 45.38], [-1.05, 4.99, 42.21], [-1.5, 7.36, 40.48], [-3.33, 5.78, 38.43], [-1.05, 4.99, 36.74], [-1.5, 7.36, 35.0], [-3.33, 5.78, 33.26], [-1.04, 5.0, 31.59], [-1.5, 7.36, 29.53], [-3.32, 5.77, 27.79], [-5.16, 4.2, 59.78], [-5.62, 6.58, 58.05], [-7.44, 4.99, 56.01], [-5.16, 4.2, 54.33], [-5.61, 6.57, 52.59], [-7.44, 4.99, 50.84], [-5.16, 4.2, 49.16], [-5.61, 6.57, 47.1], [-7.44, 4.99, 45.38], [-5.15, 4.2, 42.21], [-5.61, 6.57, 40.48], [-7.44, 4.99, 38.43], [-5.16, 4.2, 36.74], [-5.61, 6.57, 35.0], [-7.44, 4.99, 33.26], [-5.15, 4.2, 31.59], [-5.6, 6.57, 29.53], [-7.44, 4.97, 27.83], [-7.9, -3.7, 59.78], [-8.36, -1.33, 58.05], [-0.59, 2.62, 56.01], [-7.89, -3.71, 54.33], [-8.35, -1.33, 52.59], [-0.59, 2.62, 50.84], [-7.9, -3.71, 49.16], [-8.35, -1.33, 47.1], [-0.59, 2.62, 45.38], [-7.89, -3.71, 42.21], [-8.35, -1.34, 40.48], [-0.59, 2.62, 38.43], [-7.89, -3.71, 36.74], [-8.35, -1.33, 35.0], [-0.59, 2.62, 33.26], [-7.89, -3.71, 31.59], [-8.34, -1.33, 29.54], [-0.56, 2.64, 27.82]], "relaxed_positions_A": [[-2.15, 3.67, 7.42], [-2.14, 0.02, 7.42], [-5.31, 1.84, 7.42], [-3.2, 1.84, 8.02], [-6.4, 3.69, 9.12], [-6.4, 0.0, 9.14], [-3.2, 1.85, 10.23], [-4.24, 0.02, 10.84], [-4.26, 3.67, 10.84], [-1.09, 1.86, 10.84], [-5.36, 1.84, 14.12], [-8.51, 3.72, 14.12], [-5.3, 5.51, 14.12], [-6.39, 0.0, 14.73], [-3.2, 1.85, 15.81], [-6.39, 3.69, 15.86], [-3.2, 5.54, 16.94], [-4.23, 3.7, 17.55], [-1.07, 1.82, 17.55], [-4.28, 0.02, 17.55], [-5.35, 5.54, 20.83], [-5.34, 1.87, 20.85], [-8.51, 3.68, 20.82], [-6.4, 3.71, 21.43], [-3.21, 5.56, 22.54], [-3.22, 1.87, 22.56], [-6.4, 3.72, 23.65], [-7.45, 1.9, 24.29], [-7.47, 5.56, 24.2], [-4.3, 3.74, 24.27], [-5.34, -1.86, 7.42], [-5.34, 5.55, 7.42], [-8.5, -3.7, 7.42], [-6.39, 7.38, 8.02], [-0.0, 3.69, 9.12], [-0.0, 0.0, 9.14], [-6.39, -3.69, 10.23], [-7.44, 5.55, 10.84], [-7.46, -1.87, 10.84], [-4.28, 7.39, 10.84], [-8.55, -3.7, 14.12], [-2.12, 3.72, 14.12], [-8.5, -0.02, 14.12], [-9.59, -5.54, 14.73], [-6.39, 7.38, 15.81], [-9.59, -1.85, 15.86], [-6.39, 0.0, 16.94], [-7.43, -1.84, 17.55], [-4.27, 7.35, 17.55], [-7.48, 5.56, 17.55], [-8.55, 0.01, 20.85], [-8.53, -3.64, 20.82], [-2.12, 3.7, 20.83], [-0.01, 3.71, 21.44], [-6.4, 0.02, 22.58], [-6.4, -3.66, 22.55], [-0.02, 3.69, 23.66], [-1.07, 1.85, 24.22], [-1.08, 5.51, 24.28], [-7.51, -1.83, 24.29], [-8.54, 3.67, 7.42], [-8.53, 0.02, 7.42], [-2.11, 7.37, 7.42], [-0.0, 7.38, 8.02], [-3.2, -1.84, 9.12], [-3.2, 5.54, 9.14], [-0.0, 7.38, 10.23], [-1.05, 5.55, 10.84], [-1.06, 9.2, 10.84], [-7.48, 1.86, 10.84], [-2.16, 7.37, 14.12], [-5.32, -1.82, 14.12], [-2.11, -0.02, 14.12], [-3.2, 5.54, 14.73], [0.0, 7.38, 15.81], [-3.2, -1.85, 15.86], [0.0, 11.07, 16.94], [-1.04, 9.23, 17.55], [-7.47, 1.82, 17.55], [-1.09, 5.56, 17.55], [-2.18, 0.01, 20.82], [-2.15, 7.42, 20.84], [-5.32, -1.83, 20.85], [-3.21, -1.83, 21.44], [-0.01, 0.01, 22.49], [-0.01, 7.38, 22.56], [-3.2, -1.83, 23.67], [-4.25, 7.42, 24.27], [-4.25, -0.01, 24.3], [-1.08, 9.24, 24.23], [-2.41, 1.04, 59.82], [-2.87, 3.41, 58.08], [-4.7, 1.83, 56.04], [-2.41, 1.03, 54.36], [-2.87, 3.41, 52.62], [-4.69, 1.82, 50.88], [-2.41, 1.04, 49.19], [-2.87, 3.41, 47.14], [-4.7, 1.83, 45.41], [-2.41, 1.03, 42.24], [-2.87, 3.4, 40.51], [-4.69, 1.82, 38.46], [-2.41, 1.03, 36.78], [-2.87, 3.41, 35.03], [-4.69, 1.82, 33.29], [-2.41, 1.04, 31.61], [-2.87, 3.41, 29.55], [-4.7, 1.82, 27.82], [-9.26, 3.41, 59.82], [-0.14, 0.25, 58.08], [-1.96, 9.73, 56.04], [-9.26, 3.4, 54.36], [-0.13, 0.24, 52.62], [-1.96, 9.73, 50.88], [-9.26, 3.41, 49.19], [-0.13, 0.24, 47.14], [-1.96, 9.73, 45.41], [-9.26, 3.41, 42.24], [-0.13, 0.24, 40.51], [-1.95, 9.73, 38.46], [-9.26, 3.4, 36.78], [-0.13, 0.24, 35.03], [-1.96, 9.73, 33.29], [-9.27, 3.41, 31.6], [-0.13, 0.25, 29.59], [-1.98, 9.76, 27.85], [-3.78, 8.15, 59.82], [-4.24, -0.55, 58.08], [-6.07, -2.13, 56.04], [-3.78, 8.15, 54.36], [-4.24, -0.55, 52.62], [-6.06, -2.13, 50.88], [-3.78, 8.15, 49.19], [-4.24, -0.55, 47.14], [-6.06, -2.13, 45.41], [-3.78, 8.15, 42.24], [-4.24, -0.55, 40.51], [-6.06, -2.13, 38.46], [-3.78, 8.15, 36.78], [-4.24, -0.55, 35.03], [-6.06, -2.13, 33.29], [-3.78, 8.16, 31.6], [-4.24, -0.54, 29.56], [-6.05, -2.12, 27.83], [-6.52, 0.25, 59.82], [-6.98, 2.62, 58.08], [-8.8, 1.04, 56.04], [-6.52, 0.24, 54.36], [-6.98, 2.62, 52.62], [-8.8, 1.03, 50.88], [-6.52, 0.24, 49.19], [-6.98, 2.62, 47.14], [-8.8, 1.04, 45.41], [-6.52, 0.24, 42.24], [-6.98, 2.61, 40.51], [-8.8, 1.03, 38.46], [-6.52, 0.24, 36.78], [-6.98, 2.62, 35.03], [-8.8, 1.03, 33.29], [-6.52, 0.25, 31.63], [-6.98, 2.61, 29.57], [-8.81, 1.04, 27.83], [-1.04, 4.99, 59.82], [-1.5, 7.36, 58.08], [-3.33, 5.78, 56.04], [-1.04, 4.99, 54.36], [-1.5, 7.36, 52.62], [-3.32, 5.78, 50.88], [-1.04, 4.99, 49.19], [-1.5, 7.36, 47.14], [-3.33, 5.78, 45.41], [-1.04, 4.99, 42.24], [-1.5, 7.36, 40.51], [-3.32, 5.78, 38.46], [-1.04, 4.99, 36.78], [-1.5, 7.36, 35.03], [-3.32, 5.78, 33.29], [-1.04, 4.99, 31.59], [-1.5, 7.36, 29.55], [-3.33, 5.77, 27.82], [-5.15, 4.2, 59.82], [-5.61, 6.57, 58.08], [-7.44, 4.99, 56.04], [-5.15, 4.19, 54.36], [-5.61, 6.57, 52.62], [-7.43, 4.99, 50.88], [-5.15, 4.2, 49.19], [-5.61, 6.57, 47.14], [-7.43, 4.99, 45.41], [-5.15, 4.2, 42.24], [-5.61, 6.57, 40.51], [-7.43, 4.99, 38.46], [-5.15, 4.19, 36.78], [-5.61, 6.57, 35.03], [-7.43, 4.99, 33.29], [-5.15, 4.2, 31.6], [-5.6, 6.57, 29.56], [-7.44, 4.97, 27.86], [-7.89, -3.71, 59.82], [-8.35, -1.34, 58.08], [-0.59, 2.62, 56.04], [-7.89, -3.71, 54.36], [-8.35, -1.34, 52.62], [-0.59, 2.61, 50.88], [-7.89, -3.71, 49.19], [-8.35, -1.34, 47.14], [-0.59, 2.62, 45.41], [-7.89, -3.71, 42.24], [-8.35, -1.34, 40.51], [-0.58, 2.62, 38.46], [-7.89, -3.71, 36.78], [-8.35, -1.34, 35.03], [-0.59, 2.61, 33.29], [-7.89, -3.7, 31.6], [-8.34, -1.33, 29.56], [-0.57, 2.64, 27.85]], "largest_force_eV_per_A": 0.021}, "run_times": ["structure search with the learned potential PET-MAD and D3 (216 atoms): 309 s on 16 vCPUs (AMD EPYC).", "r²SCAN+rVV10 potentials and edges of a bulk crystal in our DFT code, 2 runs (9 to 10 atoms): 7 to 9 s each on 16 vCPUs (AMD EPYC).", "HSE06 band edges of a bulk crystal in our DFT code, 2 runs (9 to 10 atoms): 17 to 19 s each on 16 vCPUs (AMD EPYC, Intel Xeon).", "r²SCAN+rVV10 relaxation of a slab in our DFT code, 3 runs (90 to 216 atoms): 53 to 501 s each on 16 vCPUs (AMD EPYC, Intel Xeon).", "r²SCAN+rVV10 single point of a slab in our DFT code, 3 runs (90 to 216 atoms): 54 to 389 s each on 16 vCPUs (Intel Xeon)."]}